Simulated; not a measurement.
{"formula": "Zr3RhIr2", "space_group": "Immm", "property": "orbital make-up of the electronic states", "method": {"name": "r²SCAN, with Löwdin's projections of the states", "program": "our DFT code", "known_error": "In our tests on 61 crystals, our DFT code and VASP agreed within 0.05 eV on a centre and 1 point on a share nine times in ten, but another choice of orbitals often changes a share by 10 to 60% of itself, and typically moves a centre by 0.1 eV, or by 0.3 for an early metal's d and 0.7 for a metal's p."}, "notes": ["Our DFT code projects the states on free atoms' orbitals, made orthogonal by Löwdin's method, and our own script averages over energy, so counts and shares are approximate.", "A shell's centre is the mean energy of the middle 80% of its filled states, over all its element's atoms, and its marks are the means around their 10% and 90% points. Its count includes its share of the bonds, so a formally empty shell has one too.", "Energies are from the Fermi level, and states are counted down to −12 eV, or −17 for Zr 4d. A shell may have gaps between its marks, so its centre is a mean and needn't be a level. Weight in a distant band can pull a mark far out, and the centre too.", "Densities of states are of both spins, and are converged to about 5%, except beside narrow peaks and in dips. Those at the Fermi level are averaged over about 0.1 eV, so beside a steep edge they take in its tail.", "The rest of the states lies in shells that aren't named, such as most elements' outer s, or in no orbital, as between the atoms. Most metals' empty p shells aren't projected on, so their neighbours' counts and shares take in part of that weight.", "These states are calculated without spin–orbit coupling, which would split Ir 5d."], "structure": {"cell": {"a": 3.335, "b": 4.318, "c": 15.23}, "sites": [["Zr", "2a", 0, 0, 0], ["Zr", "4j", 0.5, 0, 0.3228], ["Rh", "2c", 0.5, 0.5, 0], ["Ir", "4j", 0.5, 0, 0.1433]], "relaxed_in": "r²SCAN", "starting_structure": "a guess, made by putting other elements into another crystal's structure, and relaxing or resizing it with learned potentials"}, "values": {"filled_shells": {"Zr 4d": {"electrons_per_atom": 2.9, "centre_eV": -2.85, "lower_mark_eV": -4.8, "upper_mark_eV": -0.5}, "Rh 4d": {"electrons_per_atom": 8.3, "centre_eV": -2.67, "lower_mark_eV": -4.4, "upper_mark_eV": -1.3}, "Ir 5d": {"electrons_per_atom": 8.0, "centre_eV": -3.23, "lower_mark_eV": -4.5, "upper_mark_eV": -1.6}}, "states_at_the_fermi_level_per_eV_per_atom": 0.46, "mean_states_per_eV_per_atom_in_ranges_from_the_fermi_level": {"−1.5 to 0 eV": 0.62, "−0.3 to 0 eV": 0.49, "0 to 0.3 eV": 0.43, "0 to 1.5 eV": 0.64}, "shares_at_the_fermi_level_percent": {"Zr 4d": 45, "Ir 5d": 19, "Rh 4d": 9, "the rest": 27}, "states_at_the_fermi_level_per_eV_per_atom_of_its_element": {"Zr 4d": 0.42, "Rh 4d": 0.24, "Ir 5d": 0.27}}, "ground_state": {"method": "r²SCAN", "program": "our DFT code", "energy_above_hull_meV_per_atom": 0, "magnetic_order": "none"}, "notes_on_the_results": {"notes": ["Within 1.5 eV of the Fermi level the density of states, per eV and atom and averaged over about 0.1 eV, is highest (1.16) at +1.45 eV. Within 1.5 eV of the Fermi level it is lowest (0.37) at +0.50 eV."]}, "run_times": {"this_property": ["Our DFT code, r²SCAN single point with density of states (6 atoms, 11×11×11 k-mesh, 20×20×20 k-mesh for the density of states): 44 s on 16 vCPUs (AMD EPYC)."]}}